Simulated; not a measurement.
{"material": "amorphous Si₈₆Mg₁₄ oxynitride with 17% N", "family": "silicate, aluminate and oxynitride glasses", "design": {"Al": 0, "Mg": 14, "Sr": 0, "La": 0, "Y": 0, "Sc": 0, "Ta": 0, "Ti": 0, "nitrogen": 17}, "nominal_atomic_percent": {"Si": 31.68, "Mg": 5.16, "O": 52.42, "N": 10.74}, "method": "One small cell of this glass, which a learned potential quenched from the melt. r²SCAN in the DFT code relaxed the atoms without spin, in a cell whose volume the potential had set, and HSE06 was run on the result. A gap lies between a cell's highest filled and lowest empty levels at Γ, so tail and defect states count. The formation energy is from the elements' crystals and O₂ and N₂ molecules, with no correction. The quench is many orders of magnitude faster than any real melt's, and the glass has no hydrogen or pores, so a deposited film may be denser or lighter. This composition may crystallise, unmix or lose nitrogen when it is really melted.", "check_against_measurements": "None of these values has been checked against measurements.", "atoms_in_the_cell": {"Mg": 4, "N": 10, "O": 43, "Si": 27}, "shows_crystalline_order": false, "formation_energy_ev_per_atom": -2.45, "r2scan_gap_ev": 3.179, "hse06_gap_ev": 4.098, "relaxation": {"converged": true, "steps": 7, "energy_change_ev": -0.123, "largest_force_left_ev_per_angstrom": 0.038}, "structure_from_the_learned_potential": {"cubic_cell_side_angstrom": 10.433, "positions_angstrom": {"Mg": [[7.769, 4.749, 4.914], [5.801, 5.547, 8.881], [4.5, 2.278, 5.49], [0.475, 9.791, 9.628]], "N": [[4.338, 5.55, 4.502], [1.851, 6.143, 6.852], [0.334, 4.005, 2.227], [4.542, 5.312, 7.358], [0.605, 1.399, 2.061], [6.805, 6.265, 6.035], [7.585, 8.414, 1.121], [4.004, 0.429, 4.424], [4.783, 7.701, 0.278], [9.22, 2.379, 10.111]], "O": [[6.819, 1.888, 8.971], [4.334, 2.226, 9.332], [9.89, 6.028, 10.022], [10.372, 7.576, 5.725], [5.663, 1.952, 2.692], [1.51, 9.955, 3.964], [2.609, 3.869, 8.452], [0.221, 3.907, 8.79], [9.963, 1.136, 4.657], [2.895, 3.768, 5.802], [6.552, 0.316, 4.417], [5.759, 7.327, 2.85], [3.478, 8.176, 3.84], [9.625, 9.606, 2.811], [0.806, 8.322, 8.057], [9.6, 5.61, 7.285], [6.088, 7.545, 8.412], [10.391, 8.336, 0.534], [8.458, 8.11, 7.441], [5.947, 3.717, 5.617], [9.357, 0.0, 0.423], [0.971, 1.136, 9.137], [2.759, 3.259, 3.243], [3.587, 6.121, 2.149], [2.466, 3.03, 0.649], [6.277, 9.036, 6.367], [2.004, 6.654, 0.212], [0.086, 6.573, 2.268], [1.723, 5.549, 4.09], [9.883, 5.267, 4.748], [5.166, 10.054, 9.119], [10.122, 10.054, 6.727], [3.426, 8.049, 8.422], [9.863, 2.152, 7.223], [5.369, 9.807, 2.116], [7.887, 0.783, 6.444], [7.469, 3.959, 3.237], [6.801, 3.342, 0.726], [8.249, 1.684, 2.104], [5.373, 1.047, 6.958], [4.142, 4.976, 10.227], [7.913, 4.461, 9.02], [2.612, 8.913, 6.12]], "Si": [[9.518, 5.026, 8.81], [2.949, 9.532, 4.602], [3.608, 6.412, 0.577], [9.532, 1.5, 1.122], [5.391, 1.185, 8.653], [0.425, 6.765, 0.68], [6.491, 0.146, 6.008], [9.949, 8.499, 6.975], [9.462, 0.98, 6.192], [10.386, 2.3, 8.789], [0.232, 0.313, 3.396], [7.038, 2.791, 2.284], [0.321, 5.267, 3.246], [2.264, 7.83, 7.285], [3.368, 3.478, 9.824], [4.319, 6.865, 3.416], [2.96, 4.521, 4.286], [5.313, 0.464, 3.331], [9.054, 9.081, 1.348], [1.563, 2.931, 2.056], [6.941, 7.662, 6.947], [4.854, 8.433, 9.143], [2.969, 4.818, 7.177], [5.407, 5.247, 5.908], [7.665, 2.985, 9.84], [0.228, 6.006, 6.091], [6.006, 8.363, 1.585]]}}, "structure_relaxed_by_dft": {"cubic_cell_side_angstrom": 10.433, "positions_angstrom": {"Mg": [[7.756, 4.739, 4.882], [5.792, 5.557, 8.907], [4.514, 2.293, 5.427], [0.508, 9.789, 9.646]], "N": [[4.321, 5.57, 4.529], [1.846, 6.139, 6.843], [0.354, 4.034, 2.194], [4.543, 5.327, 7.369], [0.614, 1.391, 2.062], [6.802, 6.271, 6.046], [7.599, 8.401, 1.135], [3.987, 0.437, 4.398], [4.773, 7.706, 0.289], [9.227, 2.36, 10.095]], "O": [[6.825, 1.883, 8.958], [4.337, 2.237, 9.327], [9.887, 5.996, 10.035], [10.374, 7.587, 5.727], [5.67, 1.952, 2.707], [1.48, 9.95, 4.007], [2.613, 3.885, 8.469], [0.225, 3.88, 8.762], [9.923, 1.137, 4.64], [2.893, 3.787, 5.819], [6.555, 0.34, 4.43], [5.761, 7.307, 2.86], [3.479, 8.191, 3.825], [9.615, 9.617, 2.801], [0.805, 8.323, 8.069], [9.606, 5.634, 7.301], [6.087, 7.553, 8.422], [10.411, 8.322, 0.529], [8.456, 8.144, 7.446], [5.943, 3.748, 5.602], [9.385, 10.418, 0.401], [0.978, 1.127, 9.105], [2.75, 3.262, 3.282], [3.564, 6.136, 2.155], [2.474, 3.023, 0.663], [6.251, 9.033, 6.366], [1.991, 6.614, 0.218], [0.06, 6.596, 2.288], [1.706, 5.558, 4.1], [9.877, 5.256, 4.751], [5.161, 10.062, 9.114], [10.166, 10.052, 6.711], [3.432, 8.049, 8.414], [9.849, 2.15, 7.199], [5.4, 9.792, 2.134], [7.897, 0.737, 6.481], [7.471, 3.965, 3.207], [6.801, 3.334, 0.711], [8.246, 1.678, 2.068], [5.371, 1.065, 6.949], [4.15, 4.979, 10.244], [7.928, 4.439, 9.013], [2.623, 8.905, 6.12]], "Si": [[9.534, 5.011, 8.809], [2.946, 9.538, 4.589], [3.592, 6.41, 0.585], [9.537, 1.487, 1.107], [5.392, 1.198, 8.639], [0.41, 6.743, 0.696], [6.487, 0.149, 6.018], [9.955, 8.509, 6.978], [9.46, 0.963, 6.178], [10.376, 2.276, 8.769], [0.225, 0.309, 3.391], [7.041, 2.783, 2.279], [0.322, 5.272, 3.232], [2.265, 7.827, 7.277], [3.363, 3.479, 9.839], [4.31, 6.865, 3.42], [2.946, 4.539, 4.305], [5.318, 0.458, 3.332], [9.062, 9.077, 1.341], [1.559, 2.935, 2.079], [6.939, 7.67, 6.946], [4.857, 8.438, 9.152], [2.974, 4.826, 7.191], [5.407, 5.267, 5.915], [7.677, 2.966, 9.842], [0.214, 6.015, 6.077], [6.031, 8.346, 1.616]]}}, "run_times": ["a learned potential's quench at 7 K/ps in LAMMPS, 4 melts to a run, 4 runs (396 to 404 atoms): 3,945 to 4,197 s each on 4 vCPUs (AMD EPYC).", "a learned potential's quench of 6 small cells in LAMMPS (79 atoms): 207 s on 4 vCPUs (AMD EPYC).", "r²SCAN relaxation, 6 runs (76 to 84 atoms): 22 to 76 s each on 16 vCPUs (AMD EPYC, Intel Xeon).", "r²SCAN single point, 6 runs (76 to 84 atoms): 6 to 9 s each on 16 vCPUs (AMD EPYC).", "HSE06 single point, 6 runs (76 to 84 atoms): 13 to 40 s each on 16 vCPUs (AMD EPYC, Intel Xeon)."]}